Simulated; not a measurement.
{"title": "A molecule breaks one of a surface atom's bonds (the etchant: H₂O; the proton's relay: none; the surface: amorphous Si₃N₄ with 4.3 NH₂ and 4.3 NH per nm²; the site: 2; the bond: to *N (a back bond); the atom's end groups: (OH)₂; the atom's bonds to the solid: 2; the earlier steps: 1 × H₂O)", "sort": "a molecule breaks one of a surface atom's bonds", "series": [{"series": "A molecule breaks one of a surface atom's bonds (the etchant: H₂O; the surface: amorphous Si₃N₄ with 4.3 NH₂ and 4.3 NH per nm²; the site: 2; the bond: to *N (a back bond); the atom's end groups: (OH)₂; the atom's bonds to the solid: 2; the earlier steps: 1 × H₂O)", "what_changes": "the proton's relay", "here": "none"}, {"series": "A molecule breaks one of a surface atom's bonds (the etchant: H₂O; the proton's relay: none; the atom's end groups: (OH)₂; the atom's bonds to the solid: 2; the earlier steps: 1 × H₂O; the kind of bond: one to the solid)", "what_changes": "the surface and its site, and where an atom has unlike bonds the one that breaks", "here": "amorphous Si₃N₄ with 4.3 NH₂ and 4.3 NH per nm²; site 2; (*N)₂Si(OH)₂; bond to *N (a back bond)"}, {"series": "A molecule breaks one of a surface atom's bonds (the etchant: H₂O; the proton's relay: none; the surface: amorphous Si₃N₄ with 4.3 NH₂ and 4.3 NH per nm²; the site: 2; the atom's end groups at first: (OH); the kind of bond: one to the solid; the earlier steps' gas: H₂O)", "what_changes": "the number of earlier steps on that atom, and where an atom has unlike bonds the one that breaks", "here": "1, (*N)₂Si(OH)₂, bond to *N (a back bond)"}], "method": "The structures were to be converged with r²SCAN+rVV10 on a slab, in VASP 6.6.1, after any search for them with a learned potential.", "no_result": "The step wasn't searched, since the product of the earlier step (*N)₂(*NH)Si(OH) + H₂O(g) → (*N)₂Si(OH)₂···*NH₂ rearranged as it relaxed. ", "run_times": ["relaxations with the learned potential PET-MAD and D3(BJ) (104 atoms): 99 s on 8 vCPUs (AMD EPYC).", "r²SCAN+rVV10 relaxation in VASP, with the learned potential PET-MAD choosing the steps, 6 runs (104 to 107 atoms): 187 to 306 s each on 32 vCPUs (AMD EPYC).", "r²SCAN+rVV10 single point in VASP, after a rough start in RPBE, 6 runs (104 to 107 atoms): 173 to 243 s each on 32 vCPUs (AMD EPYC).", "search for the lowest product with the learned potential PET-MAD and D3(BJ), 3 runs (107 atoms): 233 to 901 s each on 16 vCPUs (AMD EPYC, Intel Xeon).", "r²SCAN+rVV10 relaxation of a molecule in VASP, with the learned potential PET-MAD choosing the steps (3 atoms): 79 s on 8 vCPUs (AMD EPYC).", "r²SCAN+rVV10 single point of a molecule in VASP, after a rough start in RPBE (3 atoms): 91 s on 8 vCPUs (AMD EPYC)."]}